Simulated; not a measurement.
{"formula": "IrP2O7", "space_group": "P-1", "property": "magnetic ordering temperature, exchange couplings and magnons", "method": {"name": "r²SCAN fit to collinear orders' energies, with a classical Monte Carlo", "program": "The DFT code and UppASD 6.0.2", "known_error": "On insulators in our tests, it came within a quarter of the measured ordering temperature for 8 of 17, and was mostly too high."}, "notes": ["The couplings are from the energies of collinear orders, with the relaxed crystal held. 26 runs were made, in cells of up to 40 atoms. The k-meshes have 36 to 72 points.", "The magnons are from linear spin-wave theory without anisotropy.", "The Curie–Weiss temperature is much rougher than an ordering temperature, and can have the wrong sign where couplings compete.", "A coupling's neighbours are the number of such pairs that an atom of its first site has, on average.", "With the same couplings, quantum spins S would have mean-field and Curie–Weiss temperatures (S + 1)/S times as large as these classical ones.", "An element's sites are numbered as they come in the structure.", "The values leave out spin–orbit coupling.", "The remaining notes are on the crystal's structure and ground state.", "The magnetic orders were compared without spin–orbit coupling, which is strong on Ir, and can change which is lowest.", "r²SCAN can choose the wrong magnetic order, or give one to a crystal that really has none."], "caution": "Some of these results are doubtful; see the notes after them.", "structure": {"cell": {"a": 4.772, "b": 6.853, "c": 8.067, "alpha": 91.36, "beta": 92.03, "gamma": 106.79}, "sites": [["Ir", "1a", 0, 0, 0], ["Ir", "1h", 0.5, 0.5, 0.5], ["P", "2i", 0.0327, 0.6398, 0.2632], ["P", "2i", 0.3871, 0.7545, 0.8085], ["O", "2i", 0.1389, 0.827, 0.1631], ["O", "2i", 0.1263, 0.327, 0.5817], ["O", "2i", 0.1866, 0.5327, 0.8535], ["O", "2i", 0.2086, 0.9063, 0.822], ["O", "2i", 0.2956, 0.561, 0.3021], ["O", "2i", 0.3621, 0.2166, 0.0613], ["O", "2i", 0.4686, 0.7489, 0.6286]], "relaxed_in": "r²SCAN", "starting_structure": "a guess, made by putting other elements into another crystal's structure, and relaxing or resizing it with learned potentials"}, "values": {"neel_temperature_K": 16, "mean_field_temperature_K": 29, "curie_weiss_temperature_K": 1.6, "model_keeps_the_order": true, "magnon_bandwidth_meV": 21, "fastest_magnon_speed_km_per_s": 4.1, "slowest_magnon_speed_km_per_s": 2.0, "mean_spins_with_what_they_induce_μB": {"Ir1": 1.0, "Ir2": 1.0}, "chief_couplings": [{"pair": "Ir1–Ir1", "distance_Å": 4.77, "neighbours": 2, "spins": "opposed", "J_meV": -3.05}, {"pair": "Ir2–Ir2", "distance_Å": 4.77, "neighbours": 2, "spins": "opposed", "J_meV": -0.41}, {"pair": "Ir1–Ir2", "distance_Å": 5.26, "neighbours": 2, "spins": "parallel", "J_meV": 1.04}, {"pair": "Ir1–Ir2", "distance_Å": 5.51, "neighbours": 2, "spins": "parallel", "J_meV": 0.66}, {"pair": "Ir1–Ir2", "distance_Å": 6.2, "neighbours": 2, "spins": "opposed", "J_meV": 0.3}, {"pair": "Ir1–Ir2", "distance_Å": 6.2, "neighbours": 2, "spins": "opposed", "J_meV": -0.07}]}, "ground_state": {"method": "r²SCAN", "program": "dft", "energy_above_hull_meV_per_atom": 0, "magnetic_order": "antiferromagnetic"}, "notes_on_the_results": {"notes": ["They are fitted to E = −Σ J e·e over pairs of unit vectors, so a positive J favours parallel spins. There are 7 couplings, out to 6.9 Å, which take in those of longer bonds. Of the couplings, 1 is too small to tell from none, and taken as none. The fit misses the energies by 0.09 meV per spin, where those energies span 6.9 meV per spin. So large a misfit could hide weak couplings that matter, so the results are rough.", "All of one atom's couplings add up to: Ir1 +9.04, Ir2 +3.77 meV. In such a sum each counts as positive where it favours this order. In the model, parallel spins lie 3.0 meV per spin above this order, with the structure held.", "In the model this order is stable against every small turn, so no spiral, canting or other order lies lower.", "The remaining notes are on the crystal's structure and ground state.", "Without a U, the gap in r²SCAN of a compound with moments on an open d shell can be several times too narrow."]}, "run_times": {"this_property": ["r²SCAN single point, 26 runs (spin-polarised): from 14 s (20 atoms, 72 k-points) to 42 s (40 atoms, 45 k-points) on 16 vCPUs, summing to 11 min.", "UppASD, classical Heisenberg Monte Carlo temperature scan with the model's ground state and spin waves (4 spins and 20 couplings per cell, supercells of some thousands of spins): 24 s on 16 vCPUs (AMD EPYC).", "Together these used 2.9 vCPU-hours."]}}